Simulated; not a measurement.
{"property": "ideal tensile strength", "host": "Ni2Al3", "host_structure": "D5₁₃", "load": "tension along [2 -1 -1 0]", "series": ["Ideal strengths of D5₁₃ Ni2Al3", "The ideal strength of D5₁₃ crystals in tension along [2 -1 -1 0]"], "definition": "The crystal is stretched along [2 -1 -1 0], which is z, with its atoms and the other five stresses relaxed. The x axis is along [0 1 -1 0]. The ideal strength is the first peak of the true stress against the engineering strain, along a path that keeps the cell's periodicity and the symmetry that the load leaves. It is an upper bound for a crystal with no defects, and real ones usually fail far below it.", "method": "r²SCAN, PBEsol and RPBE each relaxed the crystal and followed its own path, in VASP 6.6.1 (a patched build), in a cell of 5 atoms with 1,152 k-points and Methfessel–Paxton smearing of 0.2 eV. All values are from plane waves to 600 eV and the PAW datasets Ni_sv_GW and Al. Stresses were corrected for the basis's Pulay stress. An optimiser of ours relaxed whatever the load's symmetry leaves free, until what was left should change the stress by about 1% or 0.02 GPa, though a point, even the peak, can be some 6% high where the crystal is about to give way. The highest point was then nudged, within that symmetry, and relaxed again more tightly. A fall of under 2% or 0.12 GPa isn't counted as a peak. The peak is the highest calculated point, so its strain can be off by half a step, and its stress can be about 2% low. The runs had no spin, and at the highest stress a start from parallel moments found no lower state. r²SCAN's path was tested near its highest stress, and further back if it was unstable there. The test took the phonons by finite displacements (Phonopy), at the 4 wavevectors of a supercell of 20 atoms with 128 k-points, and long waves in every direction from the elastic constants under that stress. It misses instabilities at other wavevectors, and any that has healed by that strain. Wavevectors are in the conventional cell's reciprocal vectors. A long wave's stiffness isn't given where a phonon at Γ is imaginary. There is no spin–orbit coupling, zero-point motion or temperature.", "known_errors": "On the cases calculated so far, the main method missed its check against published measurements, most of them taken from abstracts or at second hand: the limit in tension should be at least the strength of the best whiskers, nanowires and sheets, and was 2.4 times that at the median of 31 axes. But it was over 10% below in 5, mostly fcc metals along [1 1 0], whose measurements are themselves doubtful. Over all, the order was right in 84% of the pairs whose measurements differ by over 30%. In a sample of cases, a finer k-mesh with less smearing moved most peaks by under 1%, but several metals' by up to 7%. Where a curve pauses, the mesh can also decide whether that pause counts as the first peak, and so change the value severalfold. Single points in a second code, our DFT code, on the same structures gave most peak stresses within 2%, and all over 1 GPa within 6%. A metal's first slope is less certain than its peak. ", "peak_stress_GPa": {"r2SCAN": 27.4, "PBEsol": 25.8, "RPBE": 22.3}, "agreement": "The methods span 5.1 GPa, or 20% of their mean size.", "strain_at_the_peak_percent": {"r2SCAN": 22.5, "PBEsol": 22.5, "RPBE": 22.5}, "how_the_path_ends": {"r2SCAN, PBEsol and RPBE": "The stress passes through a smooth peak."}, "earlier_instability": "In r²SCAN the path becomes unstable at about 15.6% strain and 25.0 GPa, which is 91% of its highest stress, by a soft phonon at q = (0, 0.5, 0). Beyond that the crystal would leave this path. It may fail there, or turn into a less symmetric form that carries more, which wasn't followed.", "peak_stress_over_modulus_under_this_load_r2SCAN": 0.115, "unstrained_crystal": {"space_group": "P-3m1 (164)", "conventional_cell_to_which_the_indices_refer": {"r2SCAN": {"a_ang": 4.002, "c_ang": 4.86, "gamma": 120.0}, "PBEsol": {"a_ang": 4.004, "c_ang": 4.864, "gamma": 120.0}, "RPBE": {"a_ang": 4.072, "c_ang": 4.942, "gamma": 120.0}}, "modulus_under_this_load_from_the_elastic_constants_r2SCAN_GPa": 238, "the_same_from_a_parabola_through_the_path's_first_three_points_r2SCAN_GPa": 234, "structure_r2SCAN": {"cell_ang": [[0.0, 0.0, 4.002], [3.466, 0.0, -2.001], [0.0, 4.86, 0.0]], "atoms_ang": ["Ni 2.311 0.710 0.000", "Ni 1.155 4.150 2.001", "Al 0.000 0.000 0.000", "Al 2.311 3.151 0.000", "Al 1.155 1.709 2.001"]}}, "path_r2SCAN": {"columns": ["strain_percent", "stress_GPa", "energy_meV_per_atom", "volume_change_percent", "strain_along_x_percent", "strain_along_y_percent", "the_Ni–Al_bond_that_stretches_most_ang"], "rows": ["0.0 | 0.02 | 0.0 | 0.0 | 0.0 | 0.0 | 2.517", "1.0 | 2.34 | 1.0 | 0.6 | -0.3 | -0.1 | 2.53", "2.5 | 5.73 | 6.0 | 1.5 | -0.7 | -0.3 | 2.55", "5.0 | 11.0 | 23.4 | 3.1 | -1.2 | -0.7 | 2.586", "7.5 | 15.6 | 50.8 | 4.7 | -1.6 | -1.0 | 2.624", "10.0 | 19.4 | 86.7 | 6.4 | -2.0 | -1.3 | 2.664", "12.5 | 22.4 | 129.2 | 8.3 | -2.4 | -1.4 | 2.706", "15.0 | 24.7 | 176.8 | 10.0 | -2.6 | -1.7 | 2.749", "17.5 | 26.2 | 227.9 | 11.8 | -2.9 | -2.0 | 2.793", "20.0 | 27.1 | 281.2 | 13.6 | -3.2 | -2.2 | 2.839", "22.5 | 27.4 | 335.4 | 15.3 | -3.5 | -2.4 | 2.886", "25.0 | 27.3 | 389.4 | 17.2 | -3.7 | -2.6 | 2.935", "27.5 | 26.7 | 442.4 | 18.9 | -3.9 | -2.9 | 2.982"]}, "tests_of_stability_r2SCAN": {"columns": ["strain_percent", "lowest_phonon", "stiffness_of_the_softest_long_wave_GPa"], "rows": ["12.5 | 2.70 THz at q = (0, 0.5, 0) | 34.4", "15.0 | 1.10 THz at q = (0, 0.5, 0) | 27.8", "17.5 | 2.04i THz at q = (0, 0.5, 0) | 19.1", "20.0 | 2.98i THz at q = (0, 0.5, 0) | –"]}, "path_PBEsol_strain_percent_and_stress_GPa": "0.0 -0.02; 1.0 2.2; 2.5 5.37; 5.0 10.3; 7.5 14.6; 10.0 18.2; 12.5 21.0; 15.0 23.2; 17.5 24.7; 20.0 25.5; 22.5 25.8; 25.0 25.6; 27.5 25.0", "path_RPBE_strain_percent_and_stress_GPa": "0.0 -0.01; 1.0 1.98; 2.5 4.82; 5.0 9.14; 7.5 12.9; 10.0 16.1; 12.5 18.5; 15.0 20.3; 17.5 21.5; 20.0 22.1; 22.5 22.3; 25.0 22.1; 27.5 21.4", "at_the_highest_stress_r2SCAN": {"space_group": "C2/m (12)", "stresses_xx_yy_zz_yz_xz_xy_GPa_tension_positive": [-0.03, -0.01, 27.4, 0.0, 0.0, 0.01], "bonds_in_the_cell_with_their_lengths_unstrained_and_here_ang": ["4 Ni–Al: 2.52 to 2.89", "4 Ni–Al: 2.42 to 2.77", "4 Al–Al: 2.87 to 3.20", "2 Ni–Ni: 2.71 to 3.00", "2 Al–Al: 2.72 to 2.95", "1 Al–Al: 2.72 to 2.73", "2 Ni–Al: 2.52 to 2.48", "2 more sets", "2 Al–Al: 2.87 to 2.79", "2 Ni–Al: 2.42 to 2.33", "1 Ni–Ni: 2.71 to 2.57"], "structure": {"cell_ang": [[0.0, 0.0, 4.902], [3.345, -0.039, -2.451], [-0.055, 4.743, 0.0]], "atoms_ang": ["Ni 2.247 0.631 0.000", "Ni 1.043 4.073 2.451", "Al 0.000 0.000 0.000", "Al 2.132 3.007 0.000", "Al 1.158 1.697 2.451"]}}, "run_times": ["r²SCAN relaxation of the crystal, in VASP (5 atoms): 418 s on 32 vCPUs (AMD EPYC).", "r²SCAN relaxations along the path, in VASP, 2 runs (5 atoms): 478 to 1,338 s each on 32 vCPUs (AMD EPYC).", "r²SCAN single point at the peak, and a trial of moments, in VASP (5 atoms): 362 s on 32 vCPUs (AMD EPYC).", "r²SCAN phonons and stiffness of the unstrained crystal, in VASP (30 atoms): 4,921 s on 32 vCPUs (AMD EPYC).", "r²SCAN phonons and stiffness of the strained crystal, in VASP, 4 runs (20 atoms): 6,760 to 7,765 s each on 32 vCPUs (AMD EPYC).", "PBEsol relaxation of the crystal, in VASP (5 atoms): 74 s on 32 vCPUs (AMD EPYC).", "PBEsol relaxations along the path, in VASP (5 atoms): 739 s on 32 vCPUs (AMD EPYC).", "RPBE relaxation of the crystal, in VASP (5 atoms): 88 s on 32 vCPUs (AMD EPYC).", "RPBE relaxations along the path, in VASP (5 atoms): 806 s on 32 vCPUs (AMD EPYC)."]}